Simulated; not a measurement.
{"material": "I4/mmm NbPd₃(001) on Pnma Na₂S₅(011)", "family": "metals on semiconductors and insulators", "design": {"substrate": "Na2S5", "film": "NbPd3", "fit": 1}, "method": "One abrupt interface between two stoichiometric slabs in vacuum, at 0 K, with the film strained to the substrate. Indices are on the axes of each space group's standard setting. Each crystal was relaxed beforehand in r²SCAN+rVV10 in VASP. The learned potential PET-MAD ranked its faces and endings, and with D3 chose the arrangement, and but for magnetic metals and some other magnets set the film's thinning and inner displacements and each slab's far face, which DFT holds as they are. r²SCAN+rVV10 in our DFT code (PAW, 480 eV, dipole correction) relaxed up to 6 Å on each side of the interface, and the same atoms of each slab alone, for up to three pairs of endings. The values are those of the pair with the highest work of separation less the cost of its two cuts, which is the potential's less what the bare slabs gain in DFT. Band edges are those of the unstrained bulk crystals in HSE06, plus any spin–orbit shift from r²SCAN in VASP, lined up by the atoms' potentials in each slab's middle, and followed to the interface along any field there.", "check_against_measurements": {"summary": "The barriers were compared with published measurements on 249 pairs, whatever face was measured and with a pair's two barriers related by its measured gap, and were 0.45 eV off for electrons and 0.53 for holes (root mean square), with the largest misses on wide gaps. Their differences between two substrates under one metal beat predicting none, though for electrons only narrowly without the gaps of over 5 eV, but those between two metals on one substrate didn't: they were 0.44 eV off against 0.38, though 70% of those measured at 0.2 eV or more had the right sign. The works were compared with those of 62 pairs, mostly from liquid drops on ceramics or glass and then raised by 28% (the median by which the solid metals' calculated surface energies exceed their liquids' measured surface tensions), and were 0.76 J/m² too high on average, most of all on nitrides, SiC and diamond, and their differences were worse than predicting none (1.04 against 0.54 J/m²). The dipole is unchecked. Where two metals' barriers were calculated to differ by 0.65 eV or more, the measured difference was typically a third of that, so a ranking of metals is the calculation's, and may not hold in real contacts. The 25 electron barriers that were calculated at 0.6 eV or less, with 1.5 eV or more for holes, were 0.5 eV too low on average. About a fifth of the library was added after this comparison: most of its magnets, ordered alloys and semimetals, every crystal of over 24 atoms, and those with Pr, Nd or a noble gas. Eleven electron barriers with those metals, seven of them Cr's, were then 0.77 eV off, or 0.43 without Cr on BN, which was 2.2 eV too low. Three more were stopped unfinished.", "properties": {"electron barrier": {"bar": "missed, with an error in a change of substrate of 0.63 eV, against a bar of 0.40 and 1.31 for predicting no change", "least_change_taken_as_resolved": "0.65 eV"}, "hole barrier": {"bar": "missed, with an error in a change of substrate of 0.80 eV, against a bar of 0.40 and 1.71 for predicting no change", "least_change_taken_as_resolved": "0.8 eV"}}, "failed": {"a barrier's change between two metals on one substrate": "an error of 0.44 eV, against a bar of 0.40 and 0.38 for predicting no change", "work of separation": "an error in a change of 1.04 J/m², against a bar of 0.45 and 0.54 for predicting no change"}}, "known_limit": "Against measurements of liquid metals on crystals with a gap, this method's works of separation did worse than predicting no change. They are those of ideal, clean faces, and can be many times the measured ones, above all on diamond, SiC and nitrides.", "warnings": ["Only those faces of Na₂S₅ that have small cells were tried, so it may have one of lower energy.", "Nothing tests how far the two crystals would react in time, or whether this interface could be grown. Other faces, endings or oxygen contents can give very different values."], "caution": "Some of these results are doubtful; see the notes after them.", "substrate": {"formula": "Na2S5", "space_group": "Pnma", "lattice_lengths_A": [7.573, 14.385, 5.74], "face": "(011)", "cells_in_the_ending": 1, "outer_planes_before_relaxing": "NaS₄, S₄ at 1.5 Å, Na₂S₂ at 2.5 Å, Na₄ at 2.9 Å (the cut goes through a plane of Na₂S₈, and leaves it partly filled, with NaS₄)", "on_the_relaxed_bare_face": "each element's outermost atom lies at a depth of 0.0 Å for S and 0.7 Å for Na", "hse06_gap_eV": 2.78, "r2scan_rvv10_gap_without_spin_orbit_coupling_eV": 1.96, "spin_orbit_coupling_included": false, "bare_ionisation_energy_eV": 5.29, "bare_electron_affinity_eV": 2.51}, "film": {"formula": "NbPd3", "space_group": "I4/mmm", "lattice_lengths_A": [3.896, 3.896, 7.995], "face": "(001)", "cells_in_the_ending": 1, "outer_planes_before_relaxing": "NbPd, Pd₂ at 2.0 Å", "on_the_relaxed_bare_face": "each element's outermost atom lies at a depth of 0.0 Å for Pd and 0.0 Å for Nb", "note": "The lattice lengths are the unstrained crystal's, and the bare levels the strained film's.", "bare_work_function_eV": 4.73}, "fit": "8 cells of NbPd₃(001) on 1 of Na₂S₅(011), with [100] along [100], in 117.3 Å² and 208 atoms; the film is strained by −0.6% and −2.8% in the plane and +1.9% along its normal", "values": {"electron_barrier_eV": 1.83, "hole_barrier_eV": 0.95, "work_of_separation_J_per_m2": 3.51, "shortest_distance_across_A": 2.4, "interface_dipole_eV": 0.39}, "standard_errors": {}, "definitions": {"electron_barrier_eV": "The substrate's conduction edge less the Fermi level.", "hole_barrier_eV": "The Fermi level less the substrate's valence edge.", "work_of_separation_J_per_m2": "The energy to part the interface into two relaxed slabs, with the film still strained.", "shortest_distance_across_A": "The shortest distance between an atom of the substrate and one of the film.", "interface_dipole_eV": "How far joining raises the film's levels against the substrate's, from where a common vacuum level puts them."}, "search": ["the learned potential PET-MAD, with D3's dispersion, relaxed 32 placings of 2 pairs of endings, and has a work of separation of 3.45 J/m² for this one", "Na₂S₅ ends, before relaxing and in one cell of its face, in NaS₄, S₄ at 1.5 Å, Na₂S₂ at 2.5 Å, Na₄ at 2.9 Å (the cut goes through a plane of Na₂S₈, and leaves it partly filled, with NaS₄)", "NbPd₃ ends, before relaxing and in one cell of its face, in NbPd, Pd₂ at 2.0 Å"], "other_endings": [], "bonding": "shortest distance across 2.40 Å (Pd–S, the film's atom first); contacts within 1.17 times their covalent radii and 0.7 Å of both atoms' shortest: Pd–S 13.6 per nm² at 2.40–2.63 Å, Nb–S 13.6 per nm² at 2.48–2.57 Å", "structure": {"cell_A": [[7.573, 0.0, 0.0], [0.0, 15.488, 0.0], [0.0, 0.0, 48.0]], "symbols": "S S Na S S S S S S S S Na Na Na Na Na Na S S S S S S S S S S Na Na S S S S S S S S S S Na Na Na Na Na Na S S S S S S S S S S Na Na S S S S S S S S S S Na Na Na Na Na Na S S S S S S S S S S Na Na S S S S S S S S S S Na Na Na Na Na Na S S S S S S S S Na S S Pd Pd Nb Pd Pd Pd Nb Pd Pd Pd Nb Pd Pd Pd Nb Pd Pd Pd Nb Pd Pd Pd Nb Pd Pd Pd Nb Pd Pd Pd Nb Pd Pd Pd Nb Pd Pd Pd Nb Pd Pd Pd Nb Pd Pd Pd Nb Pd Pd Pd Nb Pd Pd Pd Nb Pd Pd Pd Nb Pd Pd Pd Nb Pd Pd Pd Nb Pd Pd Pd Nb Pd Pd Pd Nb Pd Pd Pd Nb Pd Pd Pd Nb Pd Pd Pd Nb Pd Pd Pd Nb Pd Pd Pd Nb Pd", "substrate_atoms": 112, "positions_from_the_learned_potential_A": [[5.11, 3.13, 7.45], [6.46, 11.02, 7.29], [7.29, 7.17, 8.13], [7.16, 12.92, 7.54], [4.28, 5.03, 7.59], [4.23, 1.88, 8.81], [7.28, 9.83, 8.81], [6.08, 13.82, 9.02], [5.2, 5.99, 9.19], [2.26, 14.19, 9.98], [1.57, 6.33, 9.93], [7.1, 4.09, 10.15], [4.17, 12.02, 9.97], [3.79, 8.11, 10.4], [7.52, 0.33, 10.32], [0.38, 12.16, 10.43], [3.39, 4.19, 10.46], [5.28, 2.03, 10.59], [6.04, 9.83, 10.46], [1.5, 2.4, 11.51], [2.23, 10.21, 11.43], [3.45, 14.32, 11.64], [0.34, 6.54, 11.59], [4.85, 5.18, 12.81], [6.5, 12.93, 12.81], [0.32, 3.41, 12.87], [3.45, 11.14, 12.81], [7.56, 9.17, 12.91], [3.78, 1.38, 12.94], [7.26, 14.85, 13.05], [4.1, 7.1, 13.06], [2.7, 13.05, 13.11], [1.1, 5.32, 13.09], [4.1, 3.97, 14.31], [7.26, 11.71, 14.31], [6.03, 0.35, 14.38], [5.33, 8.1, 14.38], [2.25, 0.71, 15.28], [1.54, 8.46, 15.28], [7.18, 6.2, 15.38], [4.18, 13.95, 15.38], [3.79, 10.17, 15.62], [0.0, 2.43, 15.62], [0.39, 14.14, 15.86], [3.39, 6.39, 15.86], [5.33, 4.14, 15.96], [6.03, 11.89, 15.96], [1.54, 4.5, 16.86], [2.25, 12.24, 16.86], [3.48, 0.88, 16.93], [0.31, 8.63, 16.93], [4.87, 7.31, 18.16], [6.49, 15.05, 18.16], [0.31, 5.51, 18.17], [3.48, 13.25, 18.17], [0.0, 11.23, 18.29], [3.79, 3.49, 18.29], [7.26, 1.47, 18.4], [4.1, 9.22, 18.4], [2.71, 15.16, 18.42], [1.08, 7.41, 18.42], [4.1, 6.1, 19.64], [7.26, 13.84, 19.64], [6.03, 2.48, 19.71], [5.33, 10.22, 19.71], [2.25, 2.84, 20.61], [1.54, 10.58, 20.61], [7.18, 8.33, 20.71], [4.18, 0.59, 20.71], [3.79, 12.3, 20.95], [0.0, 4.55, 20.95], [0.39, 0.78, 21.19], [3.39, 8.52, 21.19], [5.33, 6.27, 21.29], [6.03, 14.01, 21.29], [1.54, 6.63, 22.19], [2.25, 14.37, 22.19], [3.48, 3.01, 22.26], [0.31, 10.76, 22.26], [4.94, 9.52, 23.37], [6.46, 1.66, 23.36], [0.37, 7.63, 23.57], [3.47, 15.35, 23.53], [0.03, 13.34, 23.52], [3.62, 5.48, 23.67], [7.24, 3.55, 23.67], [4.28, 11.41, 23.87], [2.73, 1.79, 23.79], [1.11, 9.56, 23.78], [4.27, 8.24, 24.83], [7.26, 0.39, 24.81], [5.99, 4.54, 24.99], [5.64, 12.23, 25.21], [2.33, 4.56, 26.0], [1.86, 12.74, 26.96], [7.43, 10.56, 26.53], [4.25, 2.7, 26.11], [4.07, 14.25, 26.21], [0.27, 6.26, 26.11], [0.4, 2.77, 26.44], [3.86, 10.6, 26.83], [5.63, 8.25, 26.39], [6.13, 0.58, 26.51], [5.73, 10.0, 29.13], [5.68, 2.25, 29.15], [1.93, 6.11, 29.14], [1.87, 13.63, 28.91], [1.93, 9.9, 29.1], [1.9, 2.15, 29.1], [4.01, 6.15, 27.08], [5.75, 6.05, 29.16], [5.66, 13.8, 29.07], [5.69, 6.07, 40.71], [3.8, 4.14, 40.71], [3.8, 6.07, 38.81], [5.69, 4.14, 38.8], [3.8, 4.14, 36.76], [5.69, 6.07, 36.77], [5.69, 4.13, 34.74], [3.8, 6.07, 34.75], [5.69, 6.07, 32.76], [3.78, 4.13, 32.66], [3.8, 6.07, 30.78], [5.68, 4.14, 30.62], [5.69, 2.2, 40.71], [3.8, 0.27, 40.71], [3.8, 2.2, 38.81], [5.69, 0.27, 38.8], [3.8, 0.26, 36.76], [5.69, 2.2, 36.77], [5.69, 0.26, 34.74], [3.8, 2.2, 34.74], [5.69, 2.2, 32.74], [3.8, 0.26, 32.65], [3.78, 2.18, 30.74], [5.67, 0.26, 30.51], [5.69, 13.82, 40.71], [3.8, 11.88, 40.71], [3.8, 13.82, 38.81], [5.69, 11.88, 38.8], [3.8, 11.88, 36.76], [5.69, 13.82, 36.77], [5.69, 11.89, 34.73], [3.8, 13.82, 34.73], [5.69, 13.82, 32.71], [3.78, 11.89, 32.65], [3.75, 13.83, 30.68], [5.65, 11.9, 30.57], [5.69, 9.95, 40.71], [3.8, 8.01, 40.71], [3.8, 9.95, 38.81], [5.69, 8.01, 38.8], [3.8, 8.01, 36.76], [5.69, 9.94, 36.77], [5.69, 8.01, 34.76], [3.8, 9.95, 34.74], [5.69, 9.95, 32.75], [3.81, 8.01, 32.67], [3.81, 9.94, 30.78], [5.67, 8.02, 30.53], [1.9, 6.07, 40.71], [0.01, 4.14, 40.71], [0.01, 6.07, 38.81], [1.9, 4.14, 38.8], [0.01, 4.14, 36.76], [1.9, 6.07, 36.77], [1.9, 4.13, 34.76], [0.01, 6.07, 34.75], [1.91, 6.07, 32.77], [0.02, 4.13, 32.67], [0.03, 6.06, 30.79], [1.89, 4.12, 30.52], [1.9, 2.2, 40.71], [0.01, 0.27, 40.71], [0.01, 2.2, 38.81], [1.9, 0.27, 38.8], [0.01, 0.26, 36.76], [1.9, 2.2, 36.77], [1.9, 0.26, 34.74], [0.01, 2.2, 34.74], [1.9, 2.2, 32.76], [7.57, 0.26, 32.65], [0.01, 2.19, 30.75], [1.88, 0.23, 30.6], [1.9, 13.82, 40.71], [0.01, 11.88, 40.71], [0.01, 13.82, 38.81], [1.9, 11.88, 38.8], [0.01, 11.88, 36.76], [1.9, 13.82, 36.77], [1.9, 11.89, 34.74], [0.0, 13.82, 34.73], [1.9, 13.82, 32.74], [0.02, 11.89, 32.64], [0.03, 13.82, 30.68], [1.89, 11.88, 30.55], [1.9, 9.95, 40.71], [0.01, 8.01, 40.71], [0.01, 9.95, 38.81], [1.9, 8.01, 38.8], [0.01, 8.01, 36.76], [1.9, 9.94, 36.77], [1.9, 8.01, 34.75], [0.01, 9.95, 34.74], [1.91, 9.94, 32.75], [0.0, 8.01, 32.67], [0.02, 9.95, 30.77], [1.88, 8.02, 30.6]], "relaxed_positions_A": [[5.11, 3.13, 7.45], [6.46, 11.02, 7.29], [7.29, 7.17, 8.13], [7.16, 12.92, 7.54], [4.28, 5.03, 7.59], [4.23, 1.88, 8.81], [7.28, 9.83, 8.81], [6.08, 13.82, 9.02], [5.2, 5.99, 9.19], [2.26, 14.19, 9.98], [1.57, 6.33, 9.93], [7.1, 4.09, 10.15], [4.17, 12.02, 9.97], [3.79, 8.11, 10.4], [7.52, 0.33, 10.32], [0.38, 12.16, 10.43], [3.39, 4.19, 10.46], [5.28, 2.03, 10.59], [6.04, 9.83, 10.46], [1.5, 2.4, 11.51], [2.23, 10.21, 11.43], [3.45, 14.32, 11.64], [0.34, 6.54, 11.59], [4.85, 5.18, 12.81], [6.5, 12.93, 12.81], [0.32, 3.41, 12.87], [3.45, 11.14, 12.81], [7.56, 9.17, 12.91], [3.78, 1.38, 12.94], [7.26, 14.85, 13.05], [4.1, 7.1, 13.06], [2.7, 13.05, 13.11], [1.1, 5.32, 13.09], [4.1, 3.97, 14.31], [7.26, 11.71, 14.31], [6.03, 0.35, 14.38], [5.33, 8.1, 14.38], [2.25, 0.71, 15.28], [1.54, 8.46, 15.28], [7.18, 6.2, 15.38], [4.18, 13.95, 15.38], [3.79, 10.17, 15.62], [0.0, 2.43, 15.62], [0.39, 14.14, 15.86], [3.39, 6.39, 15.86], [5.33, 4.14, 15.96], [6.03, 11.89, 15.96], [1.54, 4.5, 16.86], [2.25, 12.24, 16.86], [3.48, 0.88, 16.93], [0.31, 8.63, 16.93], [4.87, 7.31, 18.16], [6.49, 15.05, 18.16], [0.31, 5.51, 18.17], [3.48, 13.25, 18.17], [0.0, 11.23, 18.29], [3.79, 3.49, 18.29], [7.26, 1.47, 18.4], [4.1, 9.22, 18.4], [2.71, 15.16, 18.42], [1.08, 7.41, 18.42], [4.1, 6.1, 19.64], [7.26, 13.84, 19.64], [6.03, 2.48, 19.71], [5.33, 10.22, 19.71], [2.25, 2.84, 20.61], [1.54, 10.58, 20.61], [7.18, 8.33, 20.71], [4.18, 0.59, 20.71], [3.79, 12.3, 20.95], [0.0, 4.55, 20.95], [0.39, 0.78, 21.19], [3.39, 8.52, 21.19], [5.33, 6.27, 21.29], [6.03, 14.01, 21.29], [1.54, 6.63, 22.19], [2.25, 14.37, 22.19], [3.48, 3.01, 22.26], [0.31, 10.76, 22.26], [4.92, 9.54, 23.36], [6.47, 1.67, 23.35], [0.37, 7.64, 23.56], [3.49, 15.36, 23.52], [0.05, 13.34, 23.57], [3.61, 5.47, 23.68], [7.27, 3.54, 23.68], [4.25, 11.42, 23.9], [2.74, 1.8, 23.78], [1.12, 9.57, 23.78], [4.26, 8.24, 24.81], [7.27, 0.41, 24.8], [5.99, 4.55, 24.95], [5.63, 12.25, 25.2], [2.33, 4.6, 25.98], [1.85, 12.77, 26.91], [7.44, 10.66, 26.65], [4.26, 2.74, 26.16], [4.1, 14.28, 26.29], [0.24, 6.28, 26.13], [0.39, 2.83, 26.52], [3.86, 10.68, 26.88], [5.59, 8.29, 26.39], [6.16, 0.64, 26.52], [5.7, 10.01, 29.12], [5.65, 2.26, 29.12], [1.9, 6.09, 29.12], [1.86, 13.66, 28.93], [1.9, 9.9, 29.08], [1.87, 2.15, 29.09], [3.94, 6.22, 27.13], [5.73, 6.05, 29.14], [5.64, 13.78, 29.05], [5.67, 6.08, 40.71], [3.78, 4.14, 40.71], [3.78, 6.08, 38.81], [5.67, 4.14, 38.8], [3.78, 4.14, 36.76], [5.67, 6.07, 36.77], [5.67, 4.13, 34.75], [3.78, 6.07, 34.76], [5.68, 6.07, 32.75], [3.77, 4.13, 32.69], [3.78, 6.08, 30.78], [5.67, 4.14, 30.61], [5.67, 2.2, 40.71], [3.78, 0.27, 40.71], [3.78, 2.2, 38.81], [5.67, 0.27, 38.8], [3.78, 0.27, 36.76], [5.67, 2.2, 36.77], [5.67, 0.26, 34.74], [3.78, 2.2, 34.75], [5.67, 2.19, 32.74], [3.78, 0.26, 32.66], [3.77, 2.19, 30.75], [5.67, 0.25, 30.5], [5.67, 13.82, 40.71], [3.78, 11.88, 40.71], [3.78, 13.82, 38.81], [5.67, 11.88, 38.8], [3.78, 11.88, 36.76], [5.67, 13.82, 36.77], [5.67, 11.89, 34.74], [3.78, 13.82, 34.74], [5.67, 13.82, 32.7], [3.77, 11.89, 32.68], [3.74, 13.81, 30.67], [5.67, 11.9, 30.6], [5.67, 9.95, 40.71], [3.78, 8.01, 40.71], [3.78, 9.95, 38.81], [5.67, 8.01, 38.8], [3.78, 8.01, 36.76], [5.67, 9.95, 36.77], [5.68, 8.01, 34.76], [3.78, 9.95, 34.75], [5.68, 9.95, 32.74], [3.79, 8.01, 32.7], [3.79, 9.95, 30.77], [5.67, 8.01, 30.54], [1.89, 6.08, 40.71], [-0.01, 4.14, 40.71], [-0.01, 6.08, 38.81], [1.88, 4.14, 38.8], [-0.01, 4.14, 36.76], [1.89, 6.07, 36.77], [1.89, 4.13, 34.76], [-0.0, 6.07, 34.76], [1.89, 6.07, 32.76], [0.0, 4.13, 32.69], [0.02, 6.08, 30.78], [1.88, 4.12, 30.54], [1.89, 2.2, 40.71], [-0.01, 0.27, 40.71], [-0.01, 2.2, 38.81], [1.88, 0.27, 38.8], [-0.01, 0.27, 36.76], [1.89, 2.2, 36.77], [1.89, 0.26, 34.74], [-0.01, 2.2, 34.75], [1.88, 2.19, 32.74], [7.55, 0.26, 32.66], [-0.02, 2.19, 30.75], [1.88, 0.22, 30.57], [1.89, 13.82, 40.71], [-0.01, 11.88, 40.71], [-0.01, 13.82, 38.81], [1.88, 11.88, 38.8], [-0.01, 11.88, 36.76], [1.89, 13.82, 36.77], [1.89, 11.89, 34.75], [-0.01, 13.82, 34.74], [1.88, 13.82, 32.73], [0.0, 11.89, 32.68], [0.01, 13.82, 30.66], [1.88, 11.88, 30.54], [1.89, 9.95, 40.71], [-0.01, 8.01, 40.71], [-0.01, 9.95, 38.81], [1.88, 8.01, 38.8], [-0.01, 8.01, 36.76], [1.89, 9.95, 36.77], [1.89, 8.01, 34.76], [-0.0, 9.95, 34.75], [1.89, 9.95, 32.75], [-0.01, 8.01, 32.7], [-0.0, 9.95, 30.77], [1.89, 8.01, 30.6]], "largest_force_eV_per_A": 0.028}, "notes_on_the_results": {"warnings": ["Na₂S₅'s bare levels, and so the dipole, are those of its partly filled plane, and may be far from a real surface's. So may the line-up, where the crystals hardly bond.", "The joined cell has rearranged, moving an atom of S in Na₂S₅ by 6.0 Å, and another search could end elsewhere.", "The crystals have begun to react or mix, and the values include that. These atoms have lost at least half of their shortest bonds to their own crystal, and are bonded to the other: 8 S of Na₂S₅ (from S to Pd)."]}, "run_times": ["structure search with the learned potential PET-MAD and D3 (208 atoms): 800 s on 16 vCPUs (AMD EPYC).", "r²SCAN+rVV10 potentials and edges of a bulk crystal in our DFT code (28 atoms): 12 s on 16 vCPUs (AMD EPYC).", "HSE06 band edges of a bulk crystal in our DFT code (28 atoms): 9 s on 60 vCPUs (AMD EPYC).", "r²SCAN+rVV10 relaxation of a slab in our DFT code, 3 runs (96 to 208 atoms): 39 to 1,684 s each on 16 vCPUs (AMD EPYC, Intel Xeon).", "r²SCAN+rVV10 single point of a slab in our DFT code, 3 runs (96 to 208 atoms): 29 to 611 s each on 16 vCPUs (AMD EPYC)."]}